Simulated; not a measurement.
{"series": "Local modes of P_Si–Ti_Si(0) across hosts", "what_changes": "the host", "about": "These values are gathered from the members' own records, and the series may have further members that aren't given here. A pair of members is compared in the methods that have both. The methods disagree on it if two put it in opposite orders, each by more than any stated margin, and it's otherwise too close to tell if one is within that margin. Signs are counted likewise. A percentage is null where the mean size is within the margin. Agreement between methods doesn't show that they're right.", "quantities": [{"quantity": "the harmonic wavenumber of the highest local vibrational mode of the defect's light atoms and their neighbours, in cm⁻¹", "methods_and_checks": ["Plane-wave PAW DFT in VASP, by finite displacements, in cells of 64 to 224 sites. Each method relaxes the defect itself, on one fixed lattice. A mode counts as local only outside the host's phonon bands, so a defect with none may still vibrate faster than one whose mode lies in a gap between them. Another method's value is for the mode that is highest in r²SCAN, though it may not be that method's own highest. It's r²SCAN's value times their ratio, which may be from a smaller cell or fewer k-points. A small v is a vacancy. For modes of heavier atoms, r²SCAN passed a check against 45 measured lines in semiconductors, with none in an oxide. It found no mode for one. Its harmonic values of the rest were 2.0% off on average and 9% at worst, and its changes between defects in one host were 8% off, with the right sign in 269 of the 270 that were over 3%. HSE06 was about 2% off, and PBEsol and RPBE 3 to 4% too low."], "members": [{"member": "4H-SiC", "note": "In r²SCAN it lies in the gap between the host's phonon bands, from 627 to 740 cm⁻¹. It's mostly a motion of the atoms about the light ones.", "r²SCAN": 672.0, "HSE06": 673.0, "PBEsol": 664.0, "RPBE": 667.0}, {"member": "β-Si₃N₄", "note": "In r²SCAN it lies 4% above the host's phonon bands, but so near them that the longest longitudinal optical waves, which the cell lacks, may reach it. The light atom with the largest share is P (14%), which is nearest to N at 1.58 Å and N at 1.66 Å.", "r²SCAN": 1162.0, "HSE06": 1171.0, "PBEsol": 1137.0, "RPBE": 1147.0}], "agreement": {"margin": 10.0, "all methods": {"on_each_member's_sign": {"agree": 2, "disagree": 0}, "on_each_pair's_order": {"agree": 1, "disagree": 0}}, "HSE06 against r²SCAN": {"on_each_member's_sign": {"agree": 2, "disagree": 0}, "on_each_pair's_order": {"agree": 1, "disagree": 0}, "mean_difference": 5.0, "mean_absolute_difference_as_percent_of_the_mean_size": 0.5, "mean_absolute_difference_in_changes_between_members_as_percent_of_their_mean_size": 1.6}, "PBEsol against r²SCAN": {"on_each_member's_sign": {"agree": 2, "disagree": 0}, "on_each_pair's_order": {"agree": 1, "disagree": 0}, "mean_difference": -16.5, "mean_absolute_difference_as_percent_of_the_mean_size": 1.8, "mean_absolute_difference_in_changes_between_members_as_percent_of_their_mean_size": 3.5}, "RPBE against r²SCAN": {"on_each_member's_sign": {"agree": 2, "disagree": 0}, "on_each_pair's_order": {"agree": 1, "disagree": 0}, "mean_difference": -10.0, "mean_absolute_difference_as_percent_of_the_mean_size": 1.1, "mean_absolute_difference_in_changes_between_members_as_percent_of_their_mean_size": 2.0}}}]}